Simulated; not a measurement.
{"material": "Fm-3m Cu(111) on Pnma GeS(100)", "family": "metals on semiconductors and insulators", "design": {"substrate": "GeS", "film": "Cu", "fit": 1}, "method": "One abrupt interface between two stoichiometric slabs in vacuum, at 0 K, with the film strained to the substrate. Indices are on the axes of each space group's standard setting. Each crystal was relaxed beforehand in r²SCAN+rVV10 in VASP. The learned potential PET-MAD ranked its faces and endings, and with D3 chose the arrangement, and but for magnetic metals and some other magnets set the film's thinning and inner displacements and each slab's far face, which DFT holds as they are. r²SCAN+rVV10 in our DFT code (PAW, 480 eV, dipole correction) relaxed up to 6 Å on each side of the interface, and the same atoms of each slab alone, for up to three pairs of endings. The values are those of the pair with the highest work of separation less the cost of its two cuts, which is the potential's less what the bare slabs gain in DFT. Band edges are those of the unstrained bulk crystals in HSE06, plus any spin–orbit shift from r²SCAN in VASP, lined up by the atoms' potentials in each slab's middle, and followed to the interface along any field there.", "check_against_measurements": {"summary": "The barriers were compared with published measurements on 249 pairs, whatever face was measured and with a pair's two barriers related by its measured gap, and were 0.45 eV off for electrons and 0.53 for holes (root mean square), with the largest misses on wide gaps. Their differences between two substrates under one metal beat predicting none, though for electrons only narrowly without the gaps of over 5 eV, but those between two metals on one substrate didn't: they were 0.44 eV off against 0.38, though 70% of those measured at 0.2 eV or more had the right sign. The works were compared with those of 62 pairs, mostly from liquid drops on ceramics or glass and then raised by 28% (the median by which the solid metals' calculated surface energies exceed their liquids' measured surface tensions), and were 0.76 J/m² too high on average, most of all on nitrides, SiC and diamond, and their differences were worse than predicting none (1.04 against 0.54 J/m²). The dipole is unchecked. Where two metals' barriers were calculated to differ by 0.65 eV or more, the measured difference was typically a third of that, so a ranking of metals is the calculation's, and may not hold in real contacts. The 25 electron barriers that were calculated at 0.6 eV or less, with 1.5 eV or more for holes, were 0.5 eV too low on average. About a fifth of the library was added after this comparison: most of its magnets, ordered alloys and semimetals, every crystal of over 24 atoms, and those with Pr, Nd or a noble gas. Eleven electron barriers with those metals, seven of them Cr's, were then 0.77 eV off, or 0.43 without Cr on BN, which was 2.2 eV too low. Three more were stopped unfinished.", "properties": {"electron barrier": {"bar": "missed, with an error in a change of substrate of 0.63 eV, against a bar of 0.40 and 1.31 for predicting no change", "least_change_taken_as_resolved": "0.65 eV"}, "hole barrier": {"bar": "missed, with an error in a change of substrate of 0.80 eV, against a bar of 0.40 and 1.71 for predicting no change", "least_change_taken_as_resolved": "0.8 eV"}}, "failed": {"a barrier's change between two metals on one substrate": "an error of 0.44 eV, against a bar of 0.40 and 0.38 for predicting no change", "work of separation": "an error in a change of 1.04 J/m², against a bar of 0.45 and 0.54 for predicting no change"}}, "warnings": ["Nothing tests how far the two crystals would react in time, or whether this interface could be grown. Other faces, endings or oxygen contents can give very different values."], "caution": "Some of these results are doubtful; see the notes after them.", "substrate": {"formula": "GeS", "space_group": "Pnma", "lattice_lengths_A": [10.519, 3.602, 4.409], "face": "(100)", "cells_in_the_ending": 1, "outer_planes_before_relaxing": "GeS, GeS at 2.5 Å", "on_the_relaxed_bare_face": "each element's outermost atom lies at a depth of 0.0 Å for Ge and 0.3 Å for S", "hse06_gap_eV": 1.69, "r2scan_rvv10_gap_without_spin_orbit_coupling_eV": 1.3, "spin_orbit_coupling_included": true, "bare_ionisation_energy_eV": 5.16, "bare_electron_affinity_eV": 3.47}, "film": {"formula": "Cu", "space_group": "Fm-3m", "lattice_lengths_A": [3.569, 3.569, 3.569], "face": "(111)", "cells_in_the_ending": 1, "outer_planes_before_relaxing": "Cu, Cu at 2.1 Å", "note": "The lattice lengths are the unstrained crystal's, and the bare levels the strained film's.", "bare_work_function_eV": 5.01}, "fit": "6 cells of Cu(111) on 2 of GeS(100), with [1-21] along [001], in 31.8 Å² and 76 atoms; the film is strained by +0.9% and −4.9% in the plane and +1.5% along its normal", "values": {"electron_barrier_eV": 0.8, "hole_barrier_eV": 0.88, "work_of_separation_J_per_m2": 1.11, "shortest_distance_across_A": 2.41, "interface_dipole_eV": 0.74}, "standard_errors": {}, "definitions": {"electron_barrier_eV": "The substrate's conduction edge less the Fermi level.", "hole_barrier_eV": "The Fermi level less the substrate's valence edge.", "work_of_separation_J_per_m2": "The energy to part the interface into two relaxed slabs, with the film still strained.", "shortest_distance_across_A": "The shortest distance between an atom of the substrate and one of the film.", "interface_dipole_eV": "How far joining raises the film's levels against the substrate's, from where a common vacuum level puts them."}, "search": ["the learned potential PET-MAD, with D3's dispersion, relaxed 32 placings, and has a work of separation of 1.36 J/m² for this one", "GeS ends, before relaxing and in one cell of its face, in GeS, GeS at 2.5 Å"], "other_endings": [], "bonding": "shortest distance across 2.41 Å (Cu–Ge, the film's atom first); contacts within 1.17 times their covalent radii and 0.7 Å of both atoms' shortest: Cu–Ge 12.6 per nm² at 2.41–2.86 Å, Cu–S 6.3 per nm² at 2.56–2.63 Å", "structure": {"cell_A": [[0.0, 4.409, 0.0], [-7.204, 0.0, 0.0], [0.0, 0.0, 50.4]], "symbols": "Ge S S Ge Ge S S Ge Ge S S Ge Ge S S Ge Ge S S Ge Ge S S Ge Ge S S Ge Ge S S Ge Ge S S Ge Ge S S Ge Cu Cu Cu Cu Cu Cu Cu Cu Cu Cu Cu Cu Cu Cu Cu Cu Cu Cu Cu Cu Cu Cu Cu Cu Cu Cu Cu Cu Cu Cu Cu Cu Cu Cu Cu Cu", "substrate_atoms": 40, "positions_from_the_learned_potential_A": [[-0.9, 2.65, 6.98], [-2.7, 4.25, 7.29], [-0.9, 2.06, 9.32], [-2.7, 0.46, 9.62], [-0.9, 3.83, 12.34], [-2.7, 2.24, 12.64], [-0.9, 0.03, 14.71], [-2.7, 1.63, 15.0], [-0.9, 2.78, 17.6], [-2.7, 4.38, 17.9], [-0.9, 2.17, 19.97], [-2.7, 0.58, 20.26], [-0.9, 3.83, 22.86], [-2.7, 2.24, 23.16], [-0.9, 0.03, 25.23], [-2.7, 1.63, 25.52], [-0.9, 2.7, 28.18], [-2.7, 4.28, 28.48], [-0.91, 2.09, 30.65], [-2.71, 0.51, 30.88], [-4.5, 2.65, 6.98], [-6.3, 4.25, 7.29], [-4.5, 2.06, 9.32], [-6.3, 0.46, 9.62], [-4.5, 3.83, 12.34], [-6.3, 2.24, 12.64], [-4.5, 0.03, 14.71], [-6.3, 1.63, 15.0], [-4.5, 2.78, 17.6], [-6.3, 4.38, 17.9], [-4.5, 2.17, 19.97], [-6.3, 0.58, 20.26], [-4.5, 3.83, 22.86], [-6.3, 2.24, 23.16], [-4.5, 0.03, 25.23], [-6.3, 1.63, 25.52], [-4.51, 2.71, 28.16], [-6.31, 4.27, 28.52], [-4.5, 2.08, 30.6], [-6.3, 0.5, 30.96], [-4.06, 3.88, 43.42], [-2.86, 3.1, 41.37], [-2.86, 0.1, 39.31], [-4.05, 3.73, 37.24], [-2.85, 2.91, 35.15], [-2.85, 4.32, 33.16], [-6.46, 3.88, 43.42], [-5.26, 3.1, 41.37], [-5.26, 0.1, 39.31], [-6.46, 3.71, 37.27], [-5.25, 2.92, 35.21], [-5.27, 4.31, 33.17], [-5.26, 1.67, 43.42], [-4.06, 0.89, 41.37], [-4.06, 2.31, 39.31], [-5.26, 1.51, 37.26], [-4.06, 0.73, 35.17], [-4.06, 2.13, 33.07], [-1.66, 3.88, 43.42], [-0.46, 3.1, 41.37], [-0.46, 0.1, 39.31], [-1.66, 3.72, 37.24], [-0.46, 2.92, 35.22], [-0.44, 4.31, 33.18], [-0.46, 1.67, 43.42], [-6.46, 0.89, 41.37], [-6.46, 2.31, 39.31], [-0.46, 1.51, 37.27], [-6.46, 0.7, 35.25], [-6.45, 2.1, 33.24], [-2.86, 1.67, 43.42], [-1.66, 0.89, 41.37], [-1.66, 2.31, 39.31], [-2.86, 1.52, 37.24], [-1.65, 0.73, 35.18], [-1.63, 2.13, 33.08]], "relaxed_positions_A": [[-0.9, 2.65, 6.98], [-2.7, 4.25, 7.29], [-0.9, 2.06, 9.32], [-2.7, 0.46, 9.62], [-0.9, 3.83, 12.34], [-2.7, 2.24, 12.64], [-0.9, 0.03, 14.71], [-2.7, 1.63, 15.0], [-0.9, 2.78, 17.6], [-2.7, 4.38, 17.9], [-0.9, 2.17, 19.97], [-2.7, 0.58, 20.26], [-0.9, 3.83, 22.86], [-2.7, 2.24, 23.16], [-0.9, 0.03, 25.23], [-2.7, 1.63, 25.52], [-0.9, 2.72, 28.13], [-2.7, 4.29, 28.4], [-0.92, 2.11, 30.59], [-2.72, 0.51, 30.83], [-4.5, 2.65, 6.98], [-6.3, 4.25, 7.29], [-4.5, 2.06, 9.32], [-6.3, 0.46, 9.62], [-4.5, 3.83, 12.34], [-6.3, 2.24, 12.64], [-4.5, 0.03, 14.71], [-6.3, 1.63, 15.0], [-4.5, 2.78, 17.6], [-6.3, 4.38, 17.9], [-4.5, 2.17, 19.97], [-6.3, 0.58, 20.26], [-4.5, 3.83, 22.86], [-6.3, 2.24, 23.16], [-4.5, 0.03, 25.23], [-6.3, 1.63, 25.52], [-4.52, 2.73, 28.12], [-6.31, 4.3, 28.43], [-4.51, 2.11, 30.57], [-6.31, 0.52, 30.91], [-4.06, 3.9, 43.5], [-2.86, 3.12, 41.45], [-2.85, 0.13, 39.4], [-4.05, 3.73, 37.31], [-2.85, 2.93, 35.18], [-2.84, 4.36, 33.17], [-6.46, 3.9, 43.5], [-5.26, 3.12, 41.45], [-5.26, 0.13, 39.4], [-6.45, 3.72, 37.34], [-5.24, 2.93, 35.25], [-5.27, 4.34, 33.2], [-5.26, 1.69, 43.5], [-4.06, 0.92, 41.45], [-4.05, 2.33, 39.4], [-5.25, 1.52, 37.33], [-4.05, 0.74, 35.21], [-4.07, 2.15, 33.09], [-1.66, 3.9, 43.5], [-0.46, 3.12, 41.45], [-0.45, 0.13, 39.4], [-1.66, 3.73, 37.31], [-0.46, 2.93, 35.26], [-0.43, 4.34, 33.22], [-0.46, 1.69, 43.5], [-6.46, 0.92, 41.45], [-6.46, 2.33, 39.4], [-0.46, 1.52, 37.34], [-6.45, 0.72, 35.3], [-6.45, 2.12, 33.27], [-2.86, 1.69, 43.5], [-1.66, 0.92, 41.45], [-1.65, 2.33, 39.4], [-2.85, 1.53, 37.31], [-1.65, 0.74, 35.23], [-1.62, 2.15, 33.12]], "largest_force_eV_per_A": 0.012}, "notes_on_the_results": {"known_limit": "Against measurements of liquid metals on crystals with a gap, this method's works of separation did worse than predicting no change. They are those of ideal, clean faces, and can be many times the measured ones, above all on diamond, SiC and nitrides. "}, "run_times": ["structure search with the learned potential PET-MAD and D3 (76 atoms): 90 s on 16 vCPUs (AMD EPYC).", "r²SCAN+rVV10 potentials and edges of a bulk crystal in our DFT code (8 atoms): 6 s on 16 vCPUs (Intel Xeon).", "HSE06 band edges of a bulk crystal in our DFT code (8 atoms): 6 s on 16 vCPUs (AMD EPYC).", "r²SCAN+rVV10 relaxation of a slab in our DFT code, 3 runs (36 to 76 atoms): 37 to 197 s each on 16 vCPUs (AMD EPYC).", "r²SCAN+rVV10 single point of a slab in our DFT code, 3 runs (36 to 76 atoms): 43 to 226 s each on 16 vCPUs (AMD EPYC)."]}